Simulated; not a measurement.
{"formula": "La4In3Si", "space_group": "Pmm2", "property": "Bader charges", "method": {"name": "r²SCAN, with Bader's analysis of the density", "program": "our DFT code", "known_error": "In our tests on over 100 crystals, our DFT code's and VASP's mean charges of an element differed by 0.01 e in the median, and by about 0.3 e at most, in perchlorates, where our DFT code's match a calculation with all the electrons."}, "notes": ["Sites are numbered by element in the order of the structure's list, and are given only where an element's atoms differ by 0.05 e or more.", "A Bader charge is not an oxidation state: in a salt it's usually smaller, and in an alloy it also counts how the atoms share the space.", "Our own script averages the atoms' charges, and gives any maximum of the density on a bond between two like atoms of a non-metal or metalloid to those atoms.", "The remaining notes are on the crystal's structure and ground state.", "r²SCAN can give a metal moments that are too large, or that the real one lacks, and can choose the wrong order."], "caution": "Some of these results are doubtful; see the notes after them.", "values": {"mean_charges_e": null}, "structure": {"cell": {"a": 4.436, "b": 4.756, "c": 11.907}, "sites": [["La", "1a", 0, 0, 0], ["La", "1b", 0, 0.5, 0.4974], ["La", "1c", 0.5, 0, 0.268], ["La", "1d", 0.5, 0.5, 0.7888], ["In", "1a", 0, 0, 0.716], ["In", "1b", 0, 0.5, 0.2061], ["In", "1c", 0.5, 0, 0.559], ["Si", "1d", 0.5, 0.5, 0.063]], "relaxed_in": "r²SCAN", "starting_structure": "a guess, made by putting other elements into a known structure and scaling its cell"}, "ground_state": {"method": "r²SCAN", "program": "our DFT code", "energy_above_hull_meV_per_atom": 34, "magnetic_order": "antiferromagnetic", "kind_of_order_is_decided_in_this_method": false}, "notes_on_the_results": {"notes": ["A run for this analysis departs from the ground state's: a moment differs by 0.37 μB. So one of the two isn't converged, or they are in different states. For that reason its figures, which follow, don't count as the crystal's values.", "Bader charges, in e, as each element's mean: La +1.31, In −1.23 and Si −1.55.", "Where an element's atoms differ, their charges by site are: In1 −1.30, In2 −1.07 and In3 −1.31.", "The atoms' regions have mean volumes, in Å³, of: La 27.5, In 35.9 and Si 33.4.", "The remaining notes are on the crystal's structure and ground state.", "The magnetic order is undecided, since the lowest states are too close to rank with confidence."]}, "run_times": {"this_property": ["Our DFT code, r²SCAN single point with Bader charges (16 atoms, 216 k-points, spin-polarised): 7.2 min on 16 vCPUs (AMD EPYC)."]}}